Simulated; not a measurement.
{"formula": "Hf4Pd15Al", "space_group": "P4/mmm", "property": "orbital make-up of the electronic states", "method": {"name": "r²SCAN, with Löwdin's projections of the states", "program": "our DFT code", "known_error": "In our tests on 61 crystals, our DFT code and VASP agreed within 0.05 eV on a centre and 1 point on a share nine times in ten, but another choice of orbitals often changes a share by 10 to 60% of itself, and typically moves a centre by 0.1 eV, or by 0.3 for an early metal's d and 0.7 for a metal's p."}, "notes": ["Our DFT code projects the states on free atoms' orbitals, made orthogonal by Löwdin's method, and our own script averages over energy, so counts and shares are approximate.", "A shell's centre is the mean energy of the middle 80% of its filled states, over all its element's atoms, and its marks are the means around their 10% and 90% points. Its count includes its share of the bonds, so a formally empty shell has one too.", "Energies are from the Fermi level, and states are counted down to −12 eV, or −17 for Hf 5d and Al 3p. A shell may have gaps between its marks, so its centre is a mean and needn't be a level. Weight in a distant band can pull a mark far out, and the centre too.", "Densities of states are of both spins, and are converged to about 5%, except beside narrow peaks and in dips. Those at the Fermi level are averaged over about 0.1 eV, so beside a steep edge they take in its tail.", "These states are calculated without spin–orbit coupling, which would split Hf 5d."], "caution": "Some of these results are doubtful; see the notes after them.", "values": {"filled_shells": {"Hf 5d": {"electrons_per_atom": 2.7, "centre_eV": -3.47, "lower_mark_eV": -5.5, "upper_mark_eV": -1.0}, "Pd 4d": {"electrons_per_atom": 9.3, "centre_eV": -3.36, "lower_mark_eV": -5.2, "upper_mark_eV": -1.4}, "Al 3p": {"electrons_per_atom": 1.9, "centre_eV": -4.0, "lower_mark_eV": -5.9, "upper_mark_eV": -1.2}}, "states_at_the_fermi_level_per_eV_per_atom": 0.087, "mean_states_per_eV_per_atom_in_ranges_from_the_fermi_level": {"−1.5 to 0 eV": 0.67, "−0.3 to 0 eV": 0.15, "0 to 0.3 eV": 0.062, "0 to 1.5 eV": 0.43}, "shares_at_the_fermi_level_percent": {"Hf 5d": 25, "Pd 4d": 22, "Al 3p": 8, "the rest": 45}, "states_at_the_fermi_level_per_eV_per_atom_of_its_element": {"Hf 5d": 0.11, "Pd 4d": 0.025, "Al 3p": 0.15}}, "structure": {"cell": {"a": 3.964, "c": 19.757}, "sites": [["Hf", "2g", 0, 0, 0.1935], ["Hf", "2g", 0, 0, 0.398], ["Pd", "1c", 0.5, 0.5, 0], ["Pd", "2e", 0, 0.5, 0.5], ["Pd", "2h", 0.5, 0.5, 0.1979], ["Pd", "2h", 0.5, 0.5, 0.3996], ["Pd", "4i", 0, 0.5, 0.0966], ["Pd", "4i", 0, 0.5, 0.2986], ["Al", "1a", 0, 0, 0]], "relaxed_in": "r²SCAN", "starting_structure": "a guess, made by putting other elements into another crystal's structure, and relaxing or resizing it with learned potentials"}, "ground_state": {"method": "r²SCAN", "program": "our DFT code", "energy_above_hull_meV_per_atom": 0, "magnetic_order": "none"}, "notes_on_the_results": {"notes": ["Within 1.5 eV of the Fermi level the density of states, per eV and atom and averaged over about 0.1 eV, is highest (1.59) at +1.40 eV. Within 1.5 eV of the Fermi level it is lowest (0.056) at +0.20 eV.", "The rest of the states lies in shells that aren't named, such as most elements' outer s, or in no orbital, as between the atoms. At the Fermi level it is so large that the named shells are a poor description. Most metals' empty p shells aren't projected on, so their neighbours' counts and shares take in part of that weight."]}, "run_times": {"this_property": ["Our DFT code, r²SCAN single point with density of states (20 atoms, 243 k-points, 1,156-point k-mesh for the density of states): 1.7 min on 16 vCPUs (Intel Xeon)."]}}